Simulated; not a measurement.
{"material": "Pm-3m ScPd₃(110) on P6₃/mmc K₃Sb(10-10)", "family": "metals on semiconductors and insulators", "design": {"substrate": "K3Sb", "film": "ScPd3", "fit": 1}, "method": "One abrupt interface between two stoichiometric slabs in vacuum, at 0 K, with the film strained to the substrate. Indices are on the axes of each space group's standard setting. Each crystal was relaxed beforehand in r²SCAN+rVV10 in VASP. The learned potential PET-MAD ranked its faces and endings, and with D3 chose the arrangement, and but for magnetic metals and some other magnets set the film's thinning and inner displacements and each slab's far face, which DFT holds as they are. r²SCAN+rVV10 in our DFT code (PAW, 480 eV, dipole correction) relaxed up to 6 Å on each side of the interface, and the same atoms of each slab alone, for up to three pairs of endings. The values are those of the pair with the highest work of separation less the cost of its two cuts, which is the potential's less what the bare slabs gain in DFT. Band edges are those of the unstrained bulk crystals in HSE06, plus any spin–orbit shift from r²SCAN in VASP, lined up by the atoms' potentials in each slab's middle, and followed to the interface along any field there.", "check_against_measurements": {"summary": "The barriers were compared with published measurements on 249 pairs, whatever face was measured and with a pair's two barriers related by its measured gap, and were 0.45 eV off for electrons and 0.53 for holes (root mean square), with the largest misses on wide gaps. Their differences between two substrates under one metal beat predicting none, though for electrons only narrowly without the gaps of over 5 eV, but those between two metals on one substrate didn't: they were 0.44 eV off against 0.38, though 70% of those measured at 0.2 eV or more had the right sign. The works were compared with those of 62 pairs, mostly from liquid drops on ceramics or glass and then raised by 28% (the median by which the solid metals' calculated surface energies exceed their liquids' measured surface tensions), and were 0.76 J/m² too high on average, most of all on nitrides, SiC and diamond, and their differences were worse than predicting none (1.04 against 0.54 J/m²). The dipole is unchecked. Where two metals' barriers were calculated to differ by 0.65 eV or more, the measured difference was typically a third of that, so a ranking of metals is the calculation's, and may not hold in real contacts. The 25 electron barriers that were calculated at 0.6 eV or less, with 1.5 eV or more for holes, were 0.5 eV too low on average. About a fifth of the library was added after this comparison: most of its magnets, ordered alloys and semimetals, every crystal of over 24 atoms, and those with Pr, Nd or a noble gas. Eleven electron barriers with those metals, seven of them Cr's, were then 0.77 eV off, or 0.43 without Cr on BN, which was 2.2 eV too low. Three more were stopped unfinished.", "properties": {"electron barrier": {"bar": "missed, with an error in a change of substrate of 0.63 eV, against a bar of 0.40 and 1.31 for predicting no change", "least_change_taken_as_resolved": "0.65 eV"}, "hole barrier": {"bar": "missed, with an error in a change of substrate of 0.80 eV, against a bar of 0.40 and 1.71 for predicting no change", "least_change_taken_as_resolved": "0.8 eV"}}, "failed": {"a barrier's change between two metals on one substrate": "an error of 0.44 eV, against a bar of 0.40 and 0.38 for predicting no change", "work of separation": "an error in a change of 1.04 J/m², against a bar of 0.45 and 0.54 for predicting no change"}}, "known_limit": "Against measurements of liquid metals on crystals with a gap, this method's works of separation did worse than predicting no change. They are those of ideal, clean faces, and can be many times the measured ones, above all on diamond, SiC and nitrides.", "warnings": ["Nothing tests how far the two crystals would react in time, or whether this interface could be grown. Other faces, endings or oxygen contents can give very different values."], "caution": "Some of these results are doubtful; see the notes after them.", "substrate": {"formula": "K3Sb", "space_group": "P6_3/mmc", "lattice_lengths_A": [6.03, 6.03, 10.693], "face": "(10-10)", "cells_in_the_ending": 1, "outer_planes_before_relaxing": "K, K₂Sb at 1.7 Å (the cut goes through a plane of K₂, and leaves it partly filled, with K)", "on_the_relaxed_bare_face": "each element's outermost atom lies at a depth of 0.0 Å for K and 1.8 Å for Sb", "hse06_gap_eV": 0.87, "r2scan_rvv10_gap_without_spin_orbit_coupling_eV": 0.79, "spin_orbit_coupling_included": true, "bare_ionisation_energy_eV": 2.52, "bare_electron_affinity_eV": 1.66}, "film": {"formula": "ScPd3", "space_group": "Pm-3m", "lattice_lengths_A": [3.966, 3.966, 3.966], "face": "(110)", "cells_in_the_ending": 1, "outer_planes_before_relaxing": "Pd₂, ScPd at 1.4 Å, Pd₂ at 2.8 Å", "on_the_relaxed_bare_face": "each element's outermost atom lies at a depth of 0.0 Å for Pd and 1.3 Å for Sc", "note": "The lattice lengths are the unstrained crystal's, and the bare levels the strained film's.", "bare_work_function_eV": 4.51}, "fit": "6 cells of ScPd₃(110) on 2 of K₃Sb(10-10), with [1-10] along [0001], in 129.0 Å² and 200 atoms; the film is strained by +1.4% and −4.7% in the plane and +1.2% along its normal", "values": {"electron_barrier_eV": 0.05, "hole_barrier_eV": 0.82, "work_of_separation_J_per_m2": 1.34, "shortest_distance_across_A": 2.64, "interface_dipole_eV": 2.81}, "standard_errors": {}, "definitions": {"electron_barrier_eV": "The substrate's conduction edge less the Fermi level.", "hole_barrier_eV": "The Fermi level less the substrate's valence edge.", "work_of_separation_J_per_m2": "The energy to part the interface into two relaxed slabs, with the film still strained.", "shortest_distance_across_A": "The shortest distance between an atom of the substrate and one of the film.", "interface_dipole_eV": "How far joining raises the film's levels against the substrate's, from where a common vacuum level puts them."}, "search": ["the learned potential PET-MAD, with D3's dispersion, relaxed 30 placings of 3 pairs of endings, and has a work of separation of 1.36 J/m² for this one", "K₃Sb ends, before relaxing and in one cell of its face, in K, K₂Sb at 1.7 Å (the cut goes through a plane of K₂, and leaves it partly filled, with K)", "ScPd₃ ends, before relaxing and in one cell of its face, in Pd₂, ScPd at 1.4 Å, Pd₂ at 2.8 Å"], "other_endings": ["in the same DFT with ScPd₃ ending in Pd, ScPd at 1.4 Å, Pd₂ at 2.8 Å (the cut goes through a plane of Pd₂, and leaves it partly filled, with Pd), which ranks 0.24 J/m² behind: electron barrier −0.38 eV, hole barrier 1.25 eV, dipole +2.91 eV and work of separation 1.28 J/m², with a bare work function of 4.18 eV for ScPd₃ and Pd–Sb nearest across (its joined cell's furthest atom, of Pd, moved 2.80 Å; less sure, for charge in r²SCAN's own bands, a negative barrier, a rearranged joined cell and a rearranged bare slab)"], "bonding": "shortest distance across 2.64 Å (Pd–Sb, the film's atom first); contacts within 1.17 times their covalent radii and 0.7 Å of both atoms' shortest: Pd–Sb 4.7 per nm² at 2.64–2.76 Å, Pd–K 19.4 per nm² at 2.90–3.75 Å, Sc–Sb 0.8 per nm² at 3.12 Å", "structure": {"cell_A": [[0.0, 10.693, 0.0], [-12.06, 0.0, 0.0], [0.0, 0.0, 53.76]], "symbols": "K K K Sb K K Sb K K K K Sb K K Sb K K K K Sb K K Sb K K K K Sb K K Sb K K K K Sb K K Sb K K K K Sb K K Sb K K K K Sb K K Sb K K K K Sb K K Sb K K K K Sb K K Sb K K K K Sb K K Sb K Sc Pd Pd Pd Sc Pd Pd Pd Sc Pd Pd Pd Sc Pd Pd Pd Sc Pd Pd Pd Sc Pd Pd Pd Sc Pd Pd Pd Sc Pd Pd Pd Sc Pd Pd Pd Sc Pd Pd Pd Sc Pd Pd Pd Sc Pd Pd Pd Sc Pd Pd Pd Sc Pd Pd Pd Sc Pd Pd Pd Sc Pd Pd Pd Sc Pd Pd Pd Sc Pd Pd Pd Sc Pd Pd Pd Sc Pd Pd Pd Sc Pd Pd Pd Sc Pd Pd Pd Sc Pd Pd Pd Sc Pd Pd Pd Sc Pd Pd Pd Sc Pd Pd Pd Sc Pd Pd Pd Sc Pd Pd Pd Sc Pd Pd Pd Sc Pd Pd Pd", "substrate_atoms": 80, "positions_from_the_learned_potential_A": [[-3.01, 8.03, 7.14], [-0.0, 4.52, 8.88], [-0.0, 0.82, 8.89], [-12.06, 8.02, 8.98], [-3.02, 6.23, 10.66], [-3.02, 9.8, 10.66], [-3.02, 2.67, 10.47], [-6.03, 8.01, 12.43], [-6.03, 2.67, 12.31], [-3.02, 4.46, 14.12], [-3.02, 0.89, 14.12], [-3.02, 8.02, 14.12], [-6.03, 6.23, 15.86], [-6.03, 9.81, 15.86], [-6.03, 2.67, 15.86], [-3.02, 8.02, 17.6], [-3.02, 2.67, 17.6], [-0.0, 4.46, 19.34], [-0.0, 0.89, 19.34], [-0.0, 8.02, 19.34], [-3.02, 6.23, 21.09], [-3.02, 9.81, 21.09], [-3.02, 2.67, 21.09], [-6.03, 8.02, 22.83], [-6.03, 2.67, 22.83], [-3.02, 4.46, 24.57], [-3.02, 0.89, 24.57], [-3.02, 8.02, 24.57], [-6.03, 6.23, 26.31], [-6.03, 9.81, 26.31], [-6.03, 2.67, 26.31], [-3.01, 8.18, 28.02], [-2.74, 3.65, 28.19], [-11.27, 4.69, 31.76], [-0.45, 1.13, 29.67], [-0.11, 8.05, 29.7], [-2.77, 6.06, 31.72], [-2.8, 9.51, 31.79], [-2.77, 2.44, 32.36], [-6.72, 9.99, 32.17], [-9.04, 8.03, 7.14], [-6.03, 4.52, 8.88], [-6.03, 0.82, 8.89], [-6.03, 8.02, 8.98], [-9.05, 6.23, 10.66], [-9.05, 9.8, 10.66], [-9.05, 2.67, 10.47], [-0.0, 8.01, 12.43], [-0.0, 2.67, 12.31], [-9.05, 4.46, 14.12], [-9.05, 0.89, 14.12], [-9.05, 8.02, 14.12], [-12.06, 6.23, 15.86], [-12.06, 9.81, 15.86], [-12.06, 2.67, 15.86], [-9.05, 8.02, 17.6], [-9.05, 2.67, 17.6], [-6.03, 4.46, 19.34], [-6.03, 0.89, 19.34], [-6.03, 8.02, 19.34], [-9.05, 6.23, 21.09], [-9.05, 9.81, 21.09], [-9.05, 2.67, 21.09], [-12.06, 8.02, 22.83], [-12.06, 2.67, 22.83], [-9.05, 4.46, 24.57], [-9.05, 0.89, 24.57], [-9.05, 8.02, 24.57], [-12.06, 6.23, 26.31], [-12.06, 9.81, 26.31], [-12.06, 2.67, 26.31], [-9.09, 8.23, 28.0], [-9.21, 2.63, 28.2], [-6.34, 4.39, 29.35], [-5.6, 0.92, 29.61], [-5.97, 7.85, 29.56], [-6.56, 5.51, 32.26], [-9.21, 7.38, 31.3], [-8.45, 2.46, 31.67], [-10.84, 10.36, 32.1], [-10.78, 2.43, 46.54], [-10.78, 5.1, 46.62], [-0.73, 3.77, 45.34], [-0.73, 1.1, 45.34], [-10.79, 10.45, 43.86], [-10.78, 2.43, 43.89], [-0.73, 1.09, 42.47], [-0.73, 3.77, 42.46], [-10.78, 2.43, 41.06], [-10.78, 10.45, 41.06], [-0.73, 3.77, 39.64], [-0.73, 1.09, 39.64], [-10.77, 10.47, 38.22], [-10.77, 2.43, 38.2], [-0.72, 1.1, 36.82], [-0.71, 3.76, 36.83], [-10.84, 2.43, 35.22], [-10.82, 10.5, 35.4], [-0.97, 3.77, 33.99], [-0.94, 1.08, 33.93], [-10.78, 7.78, 46.54], [-10.78, 10.45, 46.62], [-0.73, 9.11, 45.34], [-0.73, 6.44, 45.34], [-10.79, 5.1, 43.86], [-10.78, 7.78, 43.89], [-0.73, 6.44, 42.47], [-0.73, 9.11, 42.46], [-10.78, 7.78, 41.06], [-10.78, 5.1, 41.06], [-0.73, 9.11, 39.64], [-0.73, 6.44, 39.64], [-10.76, 5.09, 38.21], [-10.78, 7.78, 38.27], [-0.7, 6.43, 36.88], [-0.71, 9.12, 36.89], [-10.82, 7.77, 35.4], [-10.83, 5.05, 35.37], [-0.77, 9.09, 34.14], [-0.75, 6.46, 34.11], [-2.74, 2.43, 46.54], [-2.74, 5.1, 46.62], [-4.75, 3.77, 45.34], [-4.75, 1.1, 45.34], [-2.75, 10.45, 43.86], [-2.74, 2.43, 43.89], [-4.75, 1.09, 42.47], [-4.75, 3.77, 42.46], [-2.74, 2.43, 41.06], [-2.74, 10.45, 41.06], [-4.75, 3.77, 39.64], [-4.75, 1.09, 39.64], [-2.74, 10.46, 38.25], [-2.75, 2.43, 38.25], [-4.77, 1.1, 36.82], [-4.77, 3.77, 36.83], [-2.76, 2.42, 35.49], [-2.74, 10.43, 35.51], [-4.53, 3.8, 33.96], [-4.57, 1.07, 33.94], [-2.74, 7.78, 46.54], [-2.74, 10.45, 46.62], [-4.75, 9.11, 45.34], [-4.75, 6.44, 45.34], [-2.75, 5.1, 43.86], [-2.74, 7.78, 43.89], [-4.75, 6.44, 42.47], [-4.75, 9.11, 42.46], [-2.74, 7.78, 41.06], [-2.74, 5.1, 41.06], [-4.75, 9.11, 39.64], [-4.75, 6.44, 39.64], [-2.74, 5.09, 38.26], [-2.74, 7.78, 38.27], [-4.77, 6.44, 36.92], [-4.77, 9.12, 36.91], [-2.7, 7.78, 35.51], [-2.72, 5.14, 35.54], [-4.7, 9.09, 34.19], [-4.66, 6.48, 34.21], [-6.76, 2.43, 46.54], [-6.76, 5.1, 46.62], [-8.77, 3.77, 45.34], [-8.77, 1.1, 45.34], [-6.77, 10.45, 43.86], [-6.76, 2.43, 43.89], [-8.77, 1.09, 42.47], [-8.77, 3.77, 42.46], [-6.76, 2.43, 41.06], [-6.76, 10.45, 41.06], [-8.77, 3.77, 39.64], [-8.77, 1.09, 39.64], [-6.78, 10.47, 38.22], [-6.78, 2.43, 38.19], [-8.77, 1.11, 36.77], [-8.78, 3.76, 36.75], [-6.7, 2.44, 35.17], [-6.74, 10.49, 35.41], [-8.8, 3.81, 33.93], [-8.75, 1.09, 33.96], [-6.76, 7.78, 46.54], [-6.76, 10.45, 46.62], [-8.77, 9.11, 45.34], [-8.77, 6.44, 45.34], [-6.77, 5.1, 43.86], [-6.76, 7.78, 43.89], [-8.77, 6.44, 42.47], [-8.77, 9.11, 42.46], [-6.76, 7.78, 41.06], [-6.76, 5.1, 41.06], [-8.77, 9.11, 39.64], [-8.77, 6.44, 39.64], [-6.78, 5.09, 38.22], [-6.77, 7.78, 38.27], [-8.78, 6.43, 36.88], [-8.78, 9.12, 36.88], [-6.75, 7.78, 35.43], [-6.73, 5.08, 35.42], [-8.8, 9.1, 34.17], [-8.81, 6.45, 34.16]], "relaxed_positions_A": [[-3.01, 8.03, 7.14], [-0.0, 4.52, 8.88], [-0.0, 0.82, 8.89], [-12.06, 8.02, 8.98], [-3.02, 6.23, 10.66], [-3.02, 9.8, 10.66], [-3.02, 2.67, 10.47], [-6.03, 8.01, 12.43], [-6.03, 2.67, 12.31], [-3.02, 4.46, 14.12], [-3.02, 0.89, 14.12], [-3.02, 8.02, 14.12], [-6.03, 6.23, 15.86], [-6.03, 9.81, 15.86], [-6.03, 2.67, 15.86], [-3.02, 8.02, 17.6], [-3.02, 2.67, 17.6], [0.0, 4.46, 19.34], [0.0, 0.89, 19.34], [0.0, 8.02, 19.34], [-3.02, 6.23, 21.09], [-3.02, 9.81, 21.09], [-3.02, 2.67, 21.09], [-6.03, 8.02, 22.83], [-6.03, 2.67, 22.83], [-3.02, 4.46, 24.57], [-3.02, 0.89, 24.57], [-3.02, 8.02, 24.57], [-6.03, 6.23, 26.31], [-6.03, 9.81, 26.31], [-6.03, 2.67, 26.31], [-3.03, 8.18, 28.0], [-2.8, 3.66, 28.17], [-11.22, 4.69, 31.77], [-0.47, 1.15, 29.63], [-0.12, 8.16, 29.67], [-2.73, 6.07, 31.71], [-2.78, 9.53, 31.83], [-2.76, 2.44, 32.43], [-6.73, 10.02, 32.17], [-9.04, 8.03, 7.14], [-6.03, 4.52, 8.88], [-6.03, 0.82, 8.89], [-6.03, 8.02, 8.98], [-9.05, 6.23, 10.66], [-9.05, 9.8, 10.66], [-9.05, 2.67, 10.47], [-0.0, 8.01, 12.43], [-0.0, 2.67, 12.31], [-9.05, 4.46, 14.12], [-9.05, 0.89, 14.12], [-9.05, 8.02, 14.12], [-12.06, 6.23, 15.86], [-12.06, 9.81, 15.86], [-12.06, 2.67, 15.86], [-9.05, 8.02, 17.6], [-9.05, 2.67, 17.6], [-6.03, 4.46, 19.34], [-6.03, 0.89, 19.34], [-6.03, 8.02, 19.34], [-9.05, 6.23, 21.09], [-9.05, 9.81, 21.09], [-9.05, 2.67, 21.09], [-12.06, 8.02, 22.83], [-12.06, 2.67, 22.83], [-9.05, 4.46, 24.57], [-9.05, 0.89, 24.57], [-9.05, 8.02, 24.57], [-12.06, 6.23, 26.31], [-12.06, 9.81, 26.31], [-12.06, 2.67, 26.31], [-9.08, 8.3, 28.01], [-9.19, 2.41, 28.19], [-6.53, 4.45, 29.28], [-5.49, 0.97, 29.66], [-5.99, 7.87, 29.56], [-6.56, 5.48, 32.23], [-9.26, 7.46, 31.34], [-8.45, 2.44, 31.68], [-10.85, 10.44, 32.12], [-10.78, 2.43, 46.56], [-10.78, 5.1, 46.64], [-0.73, 3.76, 45.36], [-0.73, 1.09, 45.36], [-10.78, 10.45, 43.88], [-10.78, 2.43, 43.9], [-0.73, 1.09, 42.48], [-0.73, 3.77, 42.48], [-10.78, 2.43, 41.08], [-10.78, 10.45, 41.08], [-0.73, 3.76, 39.66], [-0.73, 1.09, 39.66], [-10.77, 10.46, 38.25], [-10.76, 2.43, 38.21], [-0.72, 1.09, 36.83], [-0.72, 3.76, 36.84], [-10.82, 2.42, 35.32], [-10.81, 10.49, 35.4], [-0.94, 3.76, 34.01], [-0.92, 1.07, 33.97], [-10.78, 7.78, 46.56], [-10.78, 10.45, 46.64], [-0.73, 9.11, 45.36], [-0.73, 6.44, 45.36], [-10.78, 5.1, 43.88], [-10.78, 7.78, 43.9], [-0.73, 6.44, 42.48], [-0.73, 9.11, 42.48], [-10.78, 7.77, 41.08], [-10.78, 5.1, 41.08], [-0.73, 9.11, 39.66], [-0.73, 6.44, 39.66], [-10.77, 5.08, 38.25], [-10.78, 7.77, 38.28], [-0.71, 6.43, 36.88], [-0.71, 9.12, 36.89], [-10.8, 7.77, 35.48], [-10.82, 5.04, 35.37], [-0.74, 9.08, 34.15], [-0.72, 6.45, 34.12], [-2.74, 2.43, 46.56], [-2.74, 5.1, 46.64], [-4.75, 3.76, 45.36], [-4.75, 1.09, 45.36], [-2.74, 10.45, 43.88], [-2.74, 2.43, 43.9], [-4.75, 1.09, 42.48], [-4.75, 3.77, 42.48], [-2.74, 2.43, 41.08], [-2.74, 10.45, 41.08], [-4.75, 3.76, 39.66], [-4.75, 1.09, 39.66], [-2.74, 10.45, 38.26], [-2.75, 2.43, 38.27], [-4.77, 1.09, 36.82], [-4.77, 3.77, 36.82], [-2.75, 2.42, 35.54], [-2.74, 10.42, 35.48], [-4.56, 3.78, 33.98], [-4.59, 1.07, 33.97], [-2.74, 7.78, 46.56], [-2.74, 10.45, 46.64], [-4.75, 9.11, 45.36], [-4.75, 6.44, 45.36], [-2.74, 5.1, 43.88], [-2.74, 7.78, 43.9], [-4.75, 6.44, 42.48], [-4.75, 9.11, 42.48], [-2.74, 7.77, 41.08], [-2.74, 5.1, 41.08], [-4.75, 9.11, 39.66], [-4.75, 6.44, 39.66], [-2.74, 5.1, 38.27], [-2.74, 7.77, 38.29], [-4.77, 6.43, 36.91], [-4.76, 9.12, 36.9], [-2.71, 7.77, 35.53], [-2.72, 5.13, 35.5], [-4.73, 9.08, 34.19], [-4.67, 6.47, 34.2], [-6.76, 2.43, 46.56], [-6.76, 5.1, 46.64], [-8.77, 3.76, 45.36], [-8.77, 1.09, 45.36], [-6.76, 10.45, 43.88], [-6.76, 2.43, 43.9], [-8.77, 1.09, 42.48], [-8.77, 3.77, 42.48], [-6.76, 2.43, 41.08], [-6.76, 10.45, 41.08], [-8.77, 3.76, 39.66], [-8.77, 1.09, 39.66], [-6.77, 10.46, 38.25], [-6.78, 2.43, 38.2], [-8.77, 1.1, 36.77], [-8.78, 3.76, 36.75], [-6.71, 2.43, 35.28], [-6.74, 10.47, 35.41], [-8.79, 3.78, 33.93], [-8.74, 1.09, 33.97], [-6.76, 7.78, 46.56], [-6.76, 10.45, 46.64], [-8.77, 9.11, 45.36], [-8.77, 6.44, 45.36], [-6.76, 5.1, 43.88], [-6.76, 7.78, 43.9], [-8.77, 6.44, 42.48], [-8.77, 9.11, 42.48], [-6.76, 7.77, 41.08], [-6.76, 5.1, 41.08], [-8.77, 9.11, 39.66], [-8.77, 6.44, 39.66], [-6.78, 5.09, 38.25], [-6.77, 7.78, 38.28], [-8.78, 6.43, 36.89], [-8.78, 9.13, 36.89], [-6.77, 7.77, 35.5], [-6.74, 5.08, 35.4], [-8.8, 9.08, 34.18], [-8.82, 6.43, 34.18]], "largest_force_eV_per_A": 0.046}, "notes_on_the_results": {"warnings": ["K₃Sb's bare levels, and so the dipole, are those of its partly filled plane, and may be far from a real surface's. So may the line-up, where the crystals hardly bond.", "The joined cell has rearranged, moving an atom of K in K₃Sb by 3.6 Å, and another search could end elsewhere."]}, "run_times": ["structure search with the learned potential PET-MAD and D3 (200 atoms): 685 s on 16 vCPUs (AMD EPYC).", "r²SCAN+rVV10 potentials and edges of a bulk crystal in our DFT code (8 atoms): 6 s on 16 vCPUs (AMD EPYC).", "HSE06 band edges of a bulk crystal in our DFT code (8 atoms): 23 s on 16 vCPUs (Intel Xeon).", "r²SCAN+rVV10 relaxation of a slab in our DFT code, 5 runs (80 to 200 atoms): 181 to 1,836 s each on 16 vCPUs (Intel Xeon).", "r²SCAN+rVV10 single point of a slab in our DFT code, 2 runs (200 atoms): 952 to 958 s each on 60 vCPUs (Intel Xeon).", "r²SCAN+rVV10 single point of a slab in our DFT code, 3 runs (80 to 120 atoms): 251 to 677 s each on 16 vCPUs (Intel Xeon)."]}